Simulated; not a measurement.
{"formula": "MnSbTe", "space_group": "P2_1/c", "property": "Bader charges", "method": {"name": "r²SCAN+rVV10, with Bader's analysis of the density", "program": "our DFT code", "known_error": "In our tests on over 100 crystals, our DFT code's and VASP's mean charges of an element differed by 0.01 e in the median, and by about 0.3 e at most, in perchlorates, where our DFT code's match a calculation with all the electrons."}, "notes": ["A Bader charge is not an oxidation state: in a salt it's usually smaller, and in an alloy it also counts how the atoms share the space.", "Our own script averages the atoms' charges, and gives any maximum of the density on a bond between two like atoms of a non-metal or metalloid to those atoms.", "Electrons between the atoms, as in an electride, count as an atom's unless the density has a maximum there.", "The values leave out spin–orbit coupling.", "The remaining notes are on the crystal's structure and ground state.", "r²SCAN+rVV10 can give a metal moments that are too large, or that the real one lacks, and can choose the wrong order.", "r²SCAN's large moments on Mn made several metals' volumes over 5% too large in our tests."], "values": {"mean_charges_e": {"Mn": 0.81, "Sb": -0.21, "Te": -0.6}, "mean_basin_volumes_Å3": {"Mn": 14.0, "Sb": 31.3, "Te": 34.3}}, "structure": {"cell": {"a": 6.966, "b": 6.876, "c": 6.943, "beta": 106.64}, "sites": [["Mn", "4e", 0.2452, 0.0004, 0.2461], ["Sb", "4e", 0.359, 0.6323, 0.1435], ["Te", "4e", 0.1557, 0.12, 0.8427]], "relaxed_in": "r²SCAN+rVV10", "starting_structure": "a guess, made by putting other elements into another crystal's structure, and relaxing or resizing it with learned potentials"}, "ground_state": {"method": "r²SCAN+rVV10", "program": "our DFT code", "energy_above_hull_meV_per_atom": 122, "magnetic_order": "ferromagnetic"}, "run_times": {"this_property": ["Our DFT code, r²SCAN+rVV10 single point with Bader charges (12 atoms, 300 k-points, spin-polarised): 70 s on 16 vCPUs (AMD EPYC)."]}}